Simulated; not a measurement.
{"series": "Single impacts of Ar at 50 eV on bare W(110), at 30° from the normal", "what_changes": "the aim, and with it the azimuth", "about": "These values are gathered from the members' own records, and the series may have further members that aren't given here. A pair of members is compared in the methods that have both. The methods disagree on it if two put it in opposite orders, each by more than any stated margin, and it's otherwise too close to tell if one is within that margin. Signs are counted likewise. A percentage is null where the mean size is within the margin. Agreement between methods doesn't show that they're right.", "quantities": [{"quantity": "the share of its energy that the projectile takes away, in %", "methods_and_checks": ["Each value is from one trajectory of a neutral atom into a slab at rest, by Born–Oppenheimer dynamics in VASP in the functional that is named. In r²SCAN this method passed our check against measured scattering and trapping of noble gases on Pt and W, which doesn't test damage or sputtering. The periodic cells are small, which can change what leaves and the damage. Such cells were tested against much larger ones with Ar, on a learned potential. Where either cell lost an atom off its top, both lost as many in about 70%. The counts of broken bonds differed by 28% of their mean. Bonds are judged by distance."], "members": [{"member": "point 1 of an evenly scattered sequence", "note": "In r²SCAN: The Ar is reflected, and keeps 29.90 eV (59.8% of its energy). Nothing else leaves within 369 fs. No bond is left broken or new.", "r²SCAN": 59.8}, {"member": "point 2 of an evenly scattered sequence", "note": "In r²SCAN: The Ar is reflected, and keeps 20.28 eV (40.6% of its energy). Nothing else leaves within 568 fs. No bond is left broken or new.", "r²SCAN": 40.6}]}, {"quantity": "the projectile's greatest depth beneath the host's highest atom, in Å", "methods_and_checks": ["Each value is from one trajectory of a neutral atom into a slab at rest, by Born–Oppenheimer dynamics in VASP in the functional that is named. In r²SCAN this method passed our check against measured scattering and trapping of noble gases on Pt and W, which doesn't test damage or sputtering."], "members": [{"member": "point 1 of an evenly scattered sequence", "r²SCAN": -1.2}, {"member": "point 2 of an evenly scattered sequence", "r²SCAN": -0.61}]}, {"quantity": "the greatest kinetic energy of any of the slab's atoms, in eV", "methods_and_checks": ["Each value is from one trajectory of a neutral atom into a slab at rest, by Born–Oppenheimer dynamics in VASP in the functional that is named. In r²SCAN this method passed our check against measured scattering and trapping of noble gases on Pt and W, which doesn't test damage or sputtering."], "members": [{"member": "point 1 of an evenly scattered sequence", "r²SCAN": 18.61}, {"member": "point 2 of an evenly scattered sequence", "r²SCAN": 14.54}]}, {"quantity": "the potential energy at the step with the greatest force on the projectile, in eV", "methods_and_checks": ["Single points in VASP on structures from one r²SCAN trajectory for each member, counted from the slab at rest and the projectile far away. All the methods share those structures, and what an impact leaves is partly chance, so their agreement doesn't make a jump between members a trend. No such energy has been checked against a measurement."], "members": [{"member": "point 1 of an evenly scattered sequence", "r²SCAN": 34.75, "r²SCAN+rVV10": 34.54, "PBEsol": 33.63, "RPBE": 35.53}, {"member": "point 2 of an evenly scattered sequence", "r²SCAN": 33.3, "r²SCAN+rVV10": 33.08, "PBEsol": 32.01, "RPBE": 34.34}], "agreement": {"margin": 0.2, "all methods": {"on_each_member's_sign": {"agree": 2, "disagree": 0}, "on_each_pair's_order": {"agree": 1, "disagree": 0}}, "r²SCAN+rVV10 against r²SCAN": {"on_each_member's_sign": {"agree": 2, "disagree": 0}, "on_each_pair's_order": {"agree": 1, "disagree": 0}, "mean_difference": -0.215, "mean_absolute_difference_as_percent_of_the_mean_size": 0.6, "mean_absolute_difference_in_changes_between_members_as_percent_of_their_mean_size": 0.7}, "PBEsol against r²SCAN": {"on_each_member's_sign": {"agree": 2, "disagree": 0}, "on_each_pair's_order": {"agree": 1, "disagree": 0}, "mean_difference": -1.2, "mean_absolute_difference_as_percent_of_the_mean_size": 3.5, "mean_absolute_difference_in_changes_between_members_as_percent_of_their_mean_size": 11.7}, "RPBE against r²SCAN": {"on_each_member's_sign": {"agree": 2, "disagree": 0}, "on_each_pair's_order": {"agree": 1, "disagree": 0}, "mean_difference": 0.91, "mean_absolute_difference_as_percent_of_the_mean_size": 2.7, "mean_absolute_difference_in_changes_between_members_as_percent_of_their_mean_size": 17.9}}}]}